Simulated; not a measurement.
{"series": "Pd clusters on Co(0001)", "what_changes": "the number of atoms", "about": "These values are gathered from the members' own records, and the series may have further members that aren't given here. A pair of members is compared in the methods that have both. The methods disagree on it if two put it in opposite orders, each by more than any stated margin, and it's otherwise too close to tell if one is within that margin. Signs are counted likewise. A percentage is null where the mean size is within the margin. Agreement between methods doesn't show that they're right.", "quantities": [{"quantity": "binding of the last atom, against a lone adatom, in eV", "methods_and_checks": ["Slab DFT in our DFT code, on the lowest flat and heaped clusters that a search with learned potentials and DFT found. Each semilocal method relaxed those, and any hybrid's or VASP's values are single points. A positive binding is a gain. One that breaks or much stretches a bond of the slab counts as reacted, and is used only where no other was found, or where most clusters react. A cluster is heaped if an atom sits on top of others, or stands over 1.2 Å above one and clearly further from the slab, so an upright one counts. Any other is called flat, and can be tilted, puckered or even three-dimensional. Either may be a saddle. This method missed our own marks against measurements. In r²SCAN+rVV10, dimers' binding on metals had a median error of 47% (0.09 eV; always guessing the measured median gives 34%), too strong in 6 of 14, with the right sign in 10 of 11 changes over 0.1 eV. Lone atoms' binding, nearly all on metals, had a median error of 26% (0.53 eV; always guessing the measured median gives 15%), too strong in 21 of 26, with the right sign in 48 of 62 changes over 0.1 eV. Whether the flat cluster of six is the lower gave the observed wetting in 50 of 59 pairs, and wrongly said 'wets' in 9 and 'does not wet' in 0, while guessing that metals alone are wetted gets 50. No nitride, silica or passivated face was among these. The search can miss a form's lowest cluster, and the slab, its mesh or a sheet's cell can be too small. A search of twice the effort from another seed, on 25 random pairs whose surface mostly stays intact, ended over 0.1 eV lower for 8 of 129 structures and as much higher for 1 (by at most 1.2 eV, or 11% of that one's binding against free atoms). It found 6 forms that the first hadn't, and missed 3. With a denser mesh (and a metal one layer thicker) or a wider sheet, the binding per atom of 12 clusters of four against free atoms moved by at most 0.09 eV (2%). Heaped less flat moved by at most 0.11 eV (10% of its mean size), but for one case whose new search missed the lowest heap, by 2.0 eV."], "members": [{"member": "2 atoms", "note": "Its own record lists doubts.", "RPBE": 0.2, "r²SCAN+rVV10": 0.32}, {"member": "3 atoms", "note": "Its own record lists doubts.", "RPBE": 0.32, "r²SCAN+rVV10": 0.49}, {"member": "4 atoms", "note": "Its own record lists doubts.", "RPBE": 0.16, "r²SCAN+rVV10": 0.32}, {"member": "5 atoms", "note": "Its own record lists doubts.", "RPBE": 0.39, "r²SCAN+rVV10": 0.63}, {"member": "6 atoms", "note": "Its own record lists doubts.", "RPBE": 0.66, "r²SCAN+rVV10": 1.06}], "agreement": {"margin": 0.05, "r²SCAN+rVV10 against RPBE": {"on_each_member's_sign": {"agree": 5, "disagree": 0}, "on_each_pair's_order": {"agree": 9, "disagree": 0, "too_close_to_tell": 1}, "mean_difference": 0.218, "mean_absolute_difference_as_percent_of_the_mean_size": 63.0, "mean_absolute_difference_in_changes_between_members_as_percent_of_their_mean_size": 53.8}}}, {"quantity": "energy per atom over the bulk metal, in eV", "methods_and_checks": ["Slab DFT in our DFT code, on the lowest flat and heaped clusters that a search with learned potentials and DFT found. Each semilocal method relaxed those, and any hybrid's or VASP's values are single points. A positive binding is a gain. One that breaks or much stretches a bond of the slab counts as reacted, and is used only where no other was found, or where most clusters react. A cluster is heaped if an atom sits on top of others, or stands over 1.2 Å above one and clearly further from the slab, so an upright one counts. Any other is called flat, and can be tilted, puckered or even three-dimensional. Either may be a saddle. This method missed our own marks against measurements. In r²SCAN+rVV10, dimers' binding on metals had a median error of 47% (0.09 eV; always guessing the measured median gives 34%), too strong in 6 of 14, with the right sign in 10 of 11 changes over 0.1 eV. Lone atoms' binding, nearly all on metals, had a median error of 26% (0.53 eV; always guessing the measured median gives 15%), too strong in 21 of 26, with the right sign in 48 of 62 changes over 0.1 eV. Whether the flat cluster of six is the lower gave the observed wetting in 50 of 59 pairs, and wrongly said 'wets' in 9 and 'does not wet' in 0, while guessing that metals alone are wetted gets 50. No nitride, silica or passivated face was among these. The search can miss a form's lowest cluster, and the slab, its mesh or a sheet's cell can be too small. A search of twice the effort from another seed, on 25 random pairs whose surface mostly stays intact, ended over 0.1 eV lower for 8 of 129 structures and as much higher for 1 (by at most 1.2 eV, or 11% of that one's binding against free atoms). It found 6 forms that the first hadn't, and missed 3. With a denser mesh (and a metal one layer thicker) or a wider sheet, the binding per atom of 12 clusters of four against free atoms moved by at most 0.09 eV (2%). Heaped less flat moved by at most 0.11 eV (10% of its mean size), but for one case whose new search missed the lowest heap, by 2.0 eV."], "members": [{"member": "2 atoms", "note": "Its own record lists doubts.", "RPBE": 0.15, "r²SCAN+rVV10": 0.39}, {"member": "3 atoms", "note": "Its own record lists doubts.", "RPBE": 0.08, "r²SCAN+rVV10": 0.28}, {"member": "4 atoms", "note": "Its own record lists doubts.", "RPBE": 0.09, "r²SCAN+rVV10": 0.26}, {"member": "5 atoms", "note": "Its own record lists doubts.", "RPBE": 0.04, "r²SCAN+rVV10": 0.2}, {"member": "6 atoms", "note": "Its own record lists doubts.", "RPBE": -0.03, "r²SCAN+rVV10": 0.08}], "agreement": {"margin": 0.04, "r²SCAN+rVV10 against RPBE": {"on_each_member's_sign": {"agree": 3, "disagree": 0, "too_close_to_tell": 2}, "on_each_pair's_order": {"agree": 8, "disagree": 0, "too_close_to_tell": 2}, "mean_difference": 0.176, "mean_absolute_difference_as_percent_of_the_mean_size": 225.6, "mean_absolute_difference_in_changes_between_members_as_percent_of_their_mean_size": 73.2}}}, {"quantity": "heaped less flat, for the whole cluster (positive if flat is lower), in eV", "methods_and_checks": ["Slab DFT in our DFT code, on the lowest flat and heaped clusters that a search with learned potentials and DFT found. Each semilocal method relaxed those, and any hybrid's or VASP's values are single points. A positive binding is a gain. One that breaks or much stretches a bond of the slab counts as reacted, and is used only where no other was found, or where most clusters react. A cluster is heaped if an atom sits on top of others, or stands over 1.2 Å above one and clearly further from the slab, so an upright one counts. Any other is called flat, and can be tilted, puckered or even three-dimensional. Either may be a saddle. This method missed our own marks against measurements. In r²SCAN+rVV10, dimers' binding on metals had a median error of 47% (0.09 eV; always guessing the measured median gives 34%), too strong in 6 of 14, with the right sign in 10 of 11 changes over 0.1 eV. Lone atoms' binding, nearly all on metals, had a median error of 26% (0.53 eV; always guessing the measured median gives 15%), too strong in 21 of 26, with the right sign in 48 of 62 changes over 0.1 eV. Whether the flat cluster of six is the lower gave the observed wetting in 50 of 59 pairs, and wrongly said 'wets' in 9 and 'does not wet' in 0, while guessing that metals alone are wetted gets 50. No nitride, silica or passivated face was among these. The search can miss a form's lowest cluster, and the slab, its mesh or a sheet's cell can be too small. A search of twice the effort from another seed, on 25 random pairs whose surface mostly stays intact, ended over 0.1 eV lower for 8 of 129 structures and as much higher for 1 (by at most 1.2 eV, or 11% of that one's binding against free atoms). It found 6 forms that the first hadn't, and missed 3. With a denser mesh (and a metal one layer thicker) or a wider sheet, the binding per atom of 12 clusters of four against free atoms moved by at most 0.09 eV (2%). Heaped less flat moved by at most 0.11 eV (10% of its mean size), but for one case whose new search missed the lowest heap, by 2.0 eV."], "members": [{"member": "4 atoms", "note": "Its own record lists doubts.", "RPBE": 1.04, "r²SCAN+rVV10": 1.49}, {"member": "5 atoms", "note": "Its own record lists doubts.", "RPBE": 0.88, "r²SCAN+rVV10": 1.23}, {"member": "6 atoms", "note": "Its own record lists doubts.", "RPBE": 1.15, "r²SCAN+rVV10": 1.68}], "agreement": {"margin": 0.05, "r²SCAN+rVV10 against RPBE": {"on_each_member's_sign": {"agree": 3, "disagree": 0}, "on_each_pair's_order": {"agree": 3, "disagree": 0}, "mean_difference": 0.443, "mean_absolute_difference_as_percent_of_the_mean_size": 43.3, "mean_absolute_difference_in_changes_between_members_as_percent_of_their_mean_size": 66.7}}}]}